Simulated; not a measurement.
{"material": "YPd2Si2", "structure_type": "ThCr2Si2 type", "space_group": "I4/mmm (139)", "method": "Plane-wave PAW DFT, on a perfect, fully ordered crystal. r²SCAN, PBEsol and RPBE each relaxed it at 0 K within its space group, and searched its primitive cell for a lower electronic or magnetic state. Each keeps its own lattice. The main method is r²SCAN, whose lattice and moments any further method takes, with no such search. Spin–orbit coupling is left out unless it's named. The values are thermal means at 295 K over the interpolated bands' Fermi surface, of both spins. ρλ is the resistivity times the mean free path if every state has the same path, and at equal specularity and reflection a lower one usually means that walls and grain boundaries cost less. Its mean is that of the mean conductivity. The ballistic conductance is per area of the named plane. Sheets are counted in the double-zone scheme where the space group sticks bands together. These values have no lab check of their own.", "conventional_cell_by_method": {"r²SCAN": {"a_A": 4.1348, "c_A": 9.9264}, "PBEsol": {"a_A": 4.0952, "c_A": 9.9142}, "RPBE": {"a_A": 4.1858, "c_A": 10.04}}, "primitive_cell_in_r²SCAN": {"vectors_A": [[-2.0674, 2.0674, 4.9632], [2.0674, -2.0674, 4.9632], [2.0674, 2.0674, -4.9632]], "fractional_sites": [["Y", 0.0, 0.0, 0.0], ["Si", 0.6171, 0.6171, 0.0], ["Si", 0.3829, 0.3829, 0.0], ["Pd", 0.75, 0.25, 0.5], ["Pd", 0.25, 0.75, 0.5]]}, "by_method": {"r²SCAN": {"rho_lambda_1e-16_ohm_m2": {"along a": 14.9, "along c": 7.55, "mean": 11.2}, "ballistic_conductance_1e15_S_m2": {"(001)": 0.824, "(100)": 0.562, "(110)": 0.545, "(101)": 0.624, "(111)": 0.57, "mean over all planes": 0.667}, "area_of_both_spins_per_A2": 27.2, "mean_speed_1e5_m_s": 7.11, "states_per_eV_and_atom": 0.419}, "PBEsol": {"rho_lambda_1e-16_ohm_m2": {"along a": 14.3, "along c": 7.44, "mean": 11.0}, "ballistic_conductance_1e15_S_m2": {"(001)": 0.841, "(100)": 0.58, "(110)": 0.561, "(101)": 0.643, "(111)": 0.59, "mean over all planes": 0.685}, "area_of_both_spins_per_A2": 27.9, "mean_speed_1e5_m_s": 6.59, "states_per_eV_and_atom": 0.459}, "RPBE": {"rho_lambda_1e-16_ohm_m2": {"along a": 15.3, "along c": 7.71, "mean": 11.5}, "ballistic_conductance_1e15_S_m2": {"(001)": 0.807, "(100)": 0.548, "(110)": 0.532, "(101)": 0.61, "(111)": 0.559, "mean over all planes": 0.652}, "area_of_both_spins_per_A2": 26.6, "mean_speed_1e5_m_s": 6.61, "states_per_eV_and_atom": 0.457}, "r²SCAN with spin–orbit coupling": {"rho_lambda_1e-16_ohm_m2": {"along a": 15.0, "along c": 7.64, "mean": 11.3}, "ballistic_conductance_1e15_S_m2": {"(001)": 0.816, "(100)": 0.557, "(110)": 0.543, "(101)": 0.619, "(111)": 0.568, "mean over all planes": 0.661}, "area_of_both_spins_per_A2": 27.0, "mean_speed_1e5_m_s": 7.04, "states_per_eV_and_atom": 0.42}, "LAK": {"rho_lambda_1e-16_ohm_m2": {"along a": 14.9, "along c": 7.58, "mean": 11.3}, "ballistic_conductance_1e15_S_m2": {"(001)": 0.822, "(100)": 0.56, "(110)": 0.543, "(101)": 0.623, "(111)": 0.569, "mean over all planes": 0.665}, "area_of_both_spins_per_A2": 27.1, "mean_speed_1e5_m_s": 7.22, "states_per_eV_and_atom": 0.41}, "TASK": {"rho_lambda_1e-16_ohm_m2": {"along a": 15.0, "along c": 7.6, "mean": 11.3}, "ballistic_conductance_1e15_S_m2": {"(001)": 0.819, "(100)": 0.56, "(110)": 0.542, "(101)": 0.62, "(111)": 0.565, "mean over all planes": 0.663}, "area_of_both_spins_per_A2": 27.0, "mean_speed_1e5_m_s": 7.8, "states_per_eV_and_atom": 0.376}, "HSE06": {"rho_lambda_1e-16_ohm_m2": {"along a": 15.1, "along c": 7.62, "mean": 11.4}, "ballistic_conductance_1e15_S_m2": {"(001)": 0.816, "(100)": 0.553, "(110)": 0.536, "(101)": 0.617, "(111)": 0.562, "mean over all planes": 0.659}, "area_of_both_spins_per_A2": 26.9, "mean_speed_1e5_m_s": 8.29, "states_per_eV_and_atom": 0.351}}, "mean_rho_lambda": {"range_across_methods_as_percent_of_their_mean": 4.8, "over_copper's_in_the_same_functional": {"r²SCAN": 1.71, "PBEsol": 1.68, "RPBE": 1.66, "r²SCAN with spin–orbit coupling": 1.72, "LAK": 1.71, "TASK": 1.72, "HSE06": 1.73}}, "sheets_in_r²SCAN_at_0_K_with_at_least_1_percent_of_the_area": [{"copies": 1, "form": "open", "percent_of_the_area": 51.0, "mean_speed_1e5_m_s": 7.12}, {"copies": 1, "form": "open", "percent_of_the_area": 24.0, "mean_speed_1e5_m_s": 6.09}, {"copies": 1, "form": "closed, around holes", "percent_of_the_area": 21.0, "mean_speed_1e5_m_s": 8.57}, {"copies": 4, "form": "closed, around holes", "percent_of_the_area": 3.5, "mean_speed_1e5_m_s": 5.01}], "percent_of_the_projected_states_within_0.1_eV_of_the_Fermi_level_in_r²SCAN": {"Y s": 2, "Y p": 1, "Y d": 27, "Si s": 4, "Si p": 28, "Si d": 1, "Pd s": 3, "Pd p": 3, "Pd d": 32}, "run_times": ["r²SCAN relaxation of the crystal, with a search for lower electronic states, in the DFT code (5 atoms): 206 s on 32 vCPUs (AMD EPYC).", "PBEsol relaxation of the crystal, with a search for lower electronic states, in the DFT code (5 atoms): 156 s on 32 vCPUs (AMD EPYC).", "RPBE relaxation of the crystal, with a search for lower electronic states, in the DFT code (5 atoms): 160 s on 32 vCPUs (AMD EPYC).", "r²SCAN Fermi surface, in the DFT code (5 atoms): 38 s on 16 vCPUs (AMD EPYC).", "PBEsol Fermi surface, in the DFT code (5 atoms): 12 s on 16 vCPUs (AMD EPYC).", "RPBE Fermi surface, in the DFT code (5 atoms): 12 s on 16 vCPUs (AMD EPYC).", "r²SCAN with spin–orbit coupling Fermi surface, in the DFT code (5 atoms): 36 s on 16 vCPUs (AMD EPYC).", "LAK Fermi surface, in the DFT code (5 atoms): 25 s on 16 vCPUs (AMD EPYC).", "TASK Fermi surface, in the DFT code (5 atoms): 21 s on 16 vCPUs (AMD EPYC).", "HSE06 Fermi surface, in the DFT code (5 atoms): 46 s on 16 vCPUs (AMD EPYC)."]}